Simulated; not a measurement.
{"reaction": "Al(CH3)3 + SiH2Cl2 → Al(SiHCl2)(CH3)2 + CH4", "what": "Silylation in the gas: the SiHCl2 of SiH2Cl2 takes the place of CH3 on Al, and that leaves with its H.", "about": "One reaction of two uncharged molecules in the gas. The first is a precursor for atomic layer or chemical vapour deposition, a fragment of one or the product of its earlier exchanges, and the other a co-reactant, etchant, by-product or radical that it may meet. Such reactions run where doses overlap, and are only analogues of those on a surface. The reaction was listed by rule, so the same pair may react faster in another way, and its molecules may never have been made. Each is taken as a monomer, though some, such as BH3 and many of Al's, dimerise. Formulas show which atoms are joined, and no multiple bonds.", "method": {"program": "PySCF 2.15.1, in Gaussian basis sets with density fitting. Elements beyond Kr have scalar-relativistic core potentials, and lighter ones no relativity.", "search": "The learned potential OrbMol-v2 searched each molecule's shapes, conformers and spins. It sought the path from random guesses with the bonds half made, and by drawing the free molecules together, and followed each saddle down on both sides. Isomers of one complex are taken to interconvert freely.", "structures": "The lowest few forms of each molecule and the lowest path's saddles were relaxed in ωB97X-D3(BJ), in def2-TZVP with def2-SVP on C and H. So were that path's intermediates, and the reactants' complex and the deepest one where the potential binds them by over 34 kJ/mol, in one whole spin. That functional also gave the harmonic vibrations (by finite differences), the dipoles, the Mayer bond orders and the Hirshfeld charges, whose free atoms are spherical, spin-restricted Hartree–Fock ones.", "energies": "Single points on those structures in def2-TZVPD, with no counterpoise correction. ωB97M-V is the main method, and each molecule has the spin that is lowest in it. Open shells are unrestricted, and so is a singlet saddle, pair's complex or molecule with a partly filled d shell, where ωB97X-D3(BJ) finds that lower. Those states were tested for stability only in that functional, from which the others start. The d⁰ molecules of Cr, Ru and Os were tested too, unless a doubt says otherwise, but are taken as open shells only where all four functionals prefer that by 8 kJ/mol or more, since exact exchange favours it. Other singlet molecules are restricted and untested. r²SCAN has no exact exchange, and usually puts barriers too low. Spin–orbit coupling is left out, but for the levels of free O, OH and halogen atoms, which are from separate first-order PBE0 runs in our DFT code.", "CCSD(T)": "On restricted Hartree–Fock orbitals with a frozen core, in def2-TZVPP, plus MP2's change on going to def2-QZVPP. It isn't extrapolated to a complete basis. Transition metals' outer s and p shells, and the d shells of Ga to Br and In to I, are correlated in these valence bases with no counterpoise correction, which overbinds their saddles and complexes (by up to 26 kJ/mol, or 39%, in a few tests in MP2).", "thermal_terms": "Ideal gases at 1 bar, of rigid rotors with unscaled harmonic vibrations, each in one conformer. The entropy of modes under about 100 cm⁻¹ is damped by Grimme's formula. All the methods share these terms.", "rates": "Transition-state theory from the free reactants over each saddle, with Eckart's tunnelling. That is in series with their meeting, as hard spheres 5 Å across, and with the products' parting, by detailed balance with such a meeting (or for a single product, with its falling apart at kT/h). They're forward rates, in the limit of high pressure, with any complex in a steady state. An error of 10 kJ/mol changes one eightfold at 300 °C. The shared entropies' error can be tenfold too, and isn't in the spread."}, "known_errors": ["Against measurements on small molecules, ωB97M-V missed three of our five marks. Its reaction enthalpies are off by 7 kJ/mol on average (8%) in 27 cases with no transition metal, which passed, and by 20 (24%) in 14 with one, which missed. Its 16 rates of abstraction are off threefold on average, which passed. Its 12 other rates are off twentyfold, and their changes between like cases by 106%, which missed. The worst are its only two of transition metals: Ti(NMe2)4 with NH3 is ten million times too slow, for no known reason, and Fe(CO)4 with H2, which changes spin, 20,000 times too fast. Its 20 activation energies are off by 7 kJ/mol (42%), which missed. In that order CCSD(T), which lacks that Ti case, is off by 6%, 16%, elevenfold, eightfold and 21%. Four more cases have no calculated rate. Nearly all the rates are of silanes and germanes, and none is of Mo, W, Ru, Rh or Ir, nor of an exchange between centres, a silylation, an addition to an oxo or a transfer of O.", "In 47 random cases with a rate, most of them small, a separate search from other random starts gave one over ten times higher in 1 (2%), by 300,000 times, and over ten times lower in 2.", "DFT refines only the potential's lowest saddle for a stage, unless that fails. "], "molecules": {"Al(CH3)3": {"spin": "singlet", "reacting_bonds": ["Al–C 1.96 Å, order 1.05"], "dipole_D": 0.01, "symmetry_number": 6}, "SiH2Cl2": {"spin": "singlet", "reacting_bonds": ["H–Si 1.47 Å, order 0.94"], "dipole_D": 1.23, "symmetry_number": 2}, "Al(SiHCl2)(CH3)2": {"spin": "singlet", "reacting_bonds": ["Al–Si 2.44 Å, order 0.80"], "charges_e": ["Al +0.51"], "dipole_D": 3.07, "symmetry_number": 1}, "CH4": {"spin": "singlet", "reacting_bonds": ["H–C 1.10 Å, order 1.00"], "dipole_D": 0.0, "symmetry_number": 12}}, "reaction_enthalpy_at_298_K_kJ_mol": {"ωB97M-V": -1.8, "PW6B95-D3(BJ)": -13.8, "PBE0-D3(BJ)": -17.9, "r²SCAN-D4": -9.9, "CCSD(T)": -6.0, "range": "16.1 kJ/mol, 163% of their mean size", "signs": "too near zero to tell"}, "of_which_zero_point_kJ_mol": 5.1, "reaction_entropy_at_298_K_J_mol_K": -2.7, "ωB97M-V_reaction_free_energy_at_1_bar_kJ_mol": {"100 °C": -0.2, "200 °C": 1.0, "300 °C": 2.4, "400 °C": 4.0}, "paths": [{"whole_spin": "singlet", "tries": 128, "path": "The lowest found. A lower one may exist.", "stages": [{"saddle_between": "the reactants' complex and the products' complex, by descents on the potential, whose saddle is like this one", "imaginary_mode_cm-1": "1333i", "enthalpy_over_the_free_reactants_at_298_K_kJ_mol": {"ωB97M-V": 128.7, "PW6B95-D3(BJ)": 113.2, "PBE0-D3(BJ)": 96.3, "r²SCAN-D4": 96.0, "CCSD(T)": 131.4, "range": "35.4 kJ/mol, 31% of their mean size", "signs": "agree"}, "of_which_zero_point_kJ_mol": 1.8, "entropy_at_298_K_J_mol_K": -160.7, "parting": ["Al–C 2.10 Å, order 0.68", "H–Si 1.83 Å, order 0.41"], "forming": ["Al–Si 2.64 Å, order 0.36", "H–C 1.51 Å, order 0.32"], "other_bonds_between_the_two": ["Al–H 1.66 Å, order 0.27"], "charge_on_the_first_reactants_atoms_e": 0.07, "structure_Å": "Al 0.00 0.00 0.00; C 1.33 1.36 0.42; H 1.68 1.89 -0.48; H 0.93 2.11 1.12; H 2.22 0.90 0.90; C -0.07 -1.38 -1.37; H -1.07 -1.81 -1.45; H 0.63 -2.20 -1.14; H 0.21 -0.99 -2.37; C -0.99 -0.64 1.75; H -0.11 -1.26 2.01; H -1.14 0.06 2.58; H -1.84 -1.33 1.67; Cl -3.86 0.46 -1.03; Si -2.11 1.46 -0.59; H -1.65 2.07 -1.87; H -1.49 0.31 0.68; Cl -2.56 3.04 0.66"}]}], "rates": {"°C": [100, 200, 300, 400], "log10_rate_constant_cm3_per_molecule_and_s": {"ωB97M-V": [-32.3, -28.6, -26.1, -24.3], "PW6B95-D3(BJ)": [-30.1, -26.9, -24.7, -23.1], "PBE0-D3(BJ)": [-27.7, -25.0, -23.1, -21.8], "r²SCAN-D4": [-27.7, -25.0, -23.1, -21.8], "CCSD(T)": [-32.7, -28.9, -26.3, -24.5], "range": [5.0, 3.9, 3.2, 2.7]}, "ωB97M-V_log10_chance_per_collision": [-22.8, -19.2, -16.7, -15.0], "ωB97M-V_limited_at_300_°C_by": "a saddle", "ωB97M-V_tunnelling_factor_at_the_highest_saddle": [4.1, 2.2, 1.7, 1.4]}, "run_times": ["search over shapes, conformers and spins, with the learned potential OrbMol-v2, 4 runs (5 to 13 atoms): 9 to 26 s each on 4 vCPUs (AMD EPYC, Intel Xeon).", "ωB97X-D3(BJ) relaxations and vibrations, and single points in four functionals, in PySCF, 3 runs (5 to 13 atoms): 15 to 320 s each on 4 vCPUs (AMD EPYC).", "ωB97X-D3(BJ) relaxations and vibrations, and single points in four functionals, in PySCF (13 atoms): 466 s on 8 vCPUs (AMD EPYC).", "search for a reaction's path, with the learned potential OrbMol-v2, 2 runs (18 atoms): 352 to 461 s each on 16 vCPUs (AMD EPYC, Intel Xeon).", "ωB97X-D3(BJ) saddle search and vibrations, and single points in four functionals, in PySCF (18 atoms): 992 s on 8 vCPUs (AMD EPYC).", "CCSD(T) in a triple-zeta basis, and MP2 in that and a quadruple-zeta one, in PySCF, 2 runs (13 to 18 atoms): 698 to 4,051 s each on 16 vCPUs (AMD EPYC).", "CCSD(T) in a triple-zeta basis, and MP2 in that and a quadruple-zeta one, in PySCF (13 atoms): 398 s on 8 vCPUs (AMD EPYC).", "CCSD(T) in a triple-zeta basis, and MP2 in that and a quadruple-zeta one, in PySCF, 2 runs (5 atoms): 7 to 63 s each on 4 vCPUs (AMD EPYC)."]}